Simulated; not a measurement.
{"formula": "Bi2TaO5F", "space_group": "Pca2_1", "property": "elastic stiffness", "method": {"name": "r²SCAN, from the stresses under small strains with the atoms relaxed, at 0 K", "program": "dft", "known_error": "In our tests of r²SCAN on semiconductors and insulators without moments, the bulk modulus was typically 6% from the measured one (167 crystals), and the shear modulus 4%, mostly too high (57)."}, "notes": ["The values leave out spin–orbit coupling.", "The remaining notes are on the crystal's structure and ground state.", "With spin–orbit coupling a gap in r²SCAN is usually too narrow, so it needn't be nearer the real one than the gap without."], "caution": "Some of these results are doubtful; see the notes after them.", "values": {"bulk_modulus_GPa": null, "shear_modulus_GPa": null, "young_modulus_GPa": null, "poisson_ratio": null, "elastically_stable": null, "elastic_constants_GPa": null, "density_g_per_cm3": 9.47}, "structure": {"cell": {"a": 5.419, "b": 16.656, "c": 5.422}, "sites": [["Bi", "4a", 0.0014, 0.0759, 0], ["Bi", "4a", 0.0253, 0.577, 0.4605], ["Ta", "4a", 0.0077, 0.7506, 0.006], ["O", "4a", 0.0737, 0.6408, 0.0214], ["O", "4a", 0.2186, 0.7833, 0.2896], ["O", "4a", 0.2207, 0.2487, 0.2289], ["O", "4a", 0.2402, 0.5007, 0.7285], ["O", "4a", 0.2487, 0.9964, 0.7543], ["F", "4a", 0.0479, 0.1203, 0.5054]], "relaxed_in": "r²SCAN", "starting_structure": "a guess, made by putting other elements into another crystal's structure, and relaxing or resizing it with learned potentials"}, "ground_state": {"method": "r²SCAN", "program": "dft", "energy_above_hull_meV_per_atom": 0, "magnetic_order": "none"}, "notes_on_the_results": {"notes": ["A strain of about 1% moves atoms by up to 0.44 Å, too far for the stresses to be taken as linear in it, so there are no reliable elastic constants. The crystal is very soft along that motion, or unstable. Atoms of the site O1, counting that element's sites in the structure's order, move furthest, one of them roughly along [102], under the strain ε₃ = −1%, ε₆ = +1.5% (x along a and y in the plane of a and b).", "A linear fit to the stresses all the same gives, in GPa, C₁₁ = 188, C₁₂ = 48.1, C₁₃ = 16.2, C₂₂ = 109, C₂₃ = 22.5, C₃₃ = 163, C₄₄ = 32.2, C₅₅ = 93.0, C₆₆ = 46.4 (atoms relaxed under strains of about 1%, x along a and y in the plane of a and b). Hill's mean of those gives a bulk modulus of 69.0 GPa and a shear modulus of 54.8 GPa. These numbers may be far off, and don't count as results.", "The remaining notes are on the crystal's structure and ground state.", "The ground state's band edges weren't searched for again with spin–orbit coupling, so its gap with that may be too wide.", "Without spin–orbit coupling, a wide gap in r²SCAN of an oxide of Bi is typically within about 10% of the measured edge of absorption."]}, "run_times": {"this_property": ["r²SCAN relaxation in a fixed cell for the elastic constants, 6 runs (36 atoms, 36 k-points): from 2.5 min (9 steps) to 3.1 min (8 steps) on 16 vCPUs (Intel Xeon), summing to 17 min."]}}